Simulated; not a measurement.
{"formula": "Y3Ni4In7", "space_group": "C2/m", "property": "Bader charges", "method": {"name": "r²SCAN, with Bader's analysis of the density", "program": "our DFT code", "known_error": "In our tests on over 100 crystals, our DFT code's and VASP's mean charges of an element differed by 0.01 e in the median, and by about 0.3 e at most, in perchlorates, where our DFT code's match a calculation with all the electrons."}, "notes": ["Sites are numbered by element in the order of the structure's list, and are given only where an element's atoms differ by 0.05 e or more.", "A Bader charge is not an oxidation state: in a salt it's usually smaller, and in an alloy it also counts how the atoms share the space.", "Our own script averages the atoms' charges, and gives any maximum of the density on a bond between two like atoms of a non-metal or metalloid to those atoms.", "Electrons between the atoms, as in an electride, count as an atom's unless the density has a maximum there."], "values": {"mean_charges_e": {"Y": 1.65, "Ni": -0.84, "In": -0.23}, "charges_of_unlike_sites_e": {"Y1": 1.73, "Y2": 1.62, "Ni1": -0.8, "Ni2": -0.88, "In1": -0.38, "In2": -0.18, "In3": -0.23, "In4": -0.2}, "mean_basin_volumes_Å3": {"Y": 16.7, "Ni": 18.4, "In": 22.6}}, "structure": {"cell": {"a": 16.239, "b": 4.296, "c": 9.818, "beta": 124.57}, "sites": [["Y", "2a", 0, 0, 0], ["Y", "4i", 0.3094, 0, 0.3002], ["Ni", "4i", 0.1184, 0, 0.8348], ["Ni", "4i", 0.3342, 0, 0.7245], ["In", "2c", 0, 0, 0.5], ["In", "4i", 0.1639, 0, 0.4221], ["In", "4i", 0.3165, 0, 0.9687], ["In", "4i", 0.4942, 0, 0.7227]], "relaxed_in": "r²SCAN", "starting_structure": "a guess, made by putting other elements into a known structure and scaling its cell"}, "ground_state": {"method": "r²SCAN", "program": "our DFT code", "energy_above_hull_meV_per_atom": 54, "magnetic_order": "none"}, "run_times": {"this_property": ["Our DFT code, r²SCAN single point with Bader charges (14 atoms, 324 k-points): 33 s on 16 vCPUs (Intel Xeon)."]}}